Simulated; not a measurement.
{"reaction": "PtClI(CO)2 + HI → PtI2(CO)2 + HCl", "what": "Protolysis in the gas: the I of HI takes the place of Cl on Pt, and that leaves with its H.", "about": "One reaction of two uncharged molecules in the gas. The first is a precursor for atomic layer or chemical vapour deposition, a fragment of one or the product of its earlier exchanges, and the other a co-reactant, etchant, by-product or radical that it may meet. Such reactions run where doses overlap, and are only analogues of those on a surface. The reaction was listed by rule, so the same pair may react faster in another way, and its molecules may never have been made. Each is taken as a monomer, though some, such as BH3 and many of Al's, dimerise. Formulas show which atoms are joined, and no multiple bonds.", "method": {"program": "PySCF 2.15.1, in Gaussian basis sets with density fitting. Elements beyond Kr have scalar-relativistic core potentials, and lighter ones no relativity.", "search": "The learned potential OrbMol-v2 searched each molecule's shapes, conformers and spins. It sought the path from random guesses with the bonds half made, and by drawing the free molecules together, and followed each saddle down on both sides. Isomers of one complex are taken to interconvert freely.", "structures": "The lowest few forms of each molecule and the lowest path's saddles were relaxed in ωB97X-D3(BJ), in def2-TZVP with def2-SVP on C and H. So were that path's intermediates, and the reactants' complex and the deepest one where the potential binds them by over 34 kJ/mol, in one whole spin. That functional also gave the harmonic vibrations (by finite differences), the dipoles, the Mayer bond orders and the Hirshfeld charges, whose free atoms are spherical, spin-restricted Hartree–Fock ones.", "energies": "Single points on those structures in def2-TZVPD, with no counterpoise correction. ωB97M-V is the main method, and each molecule has the spin that is lowest in it. Open shells are unrestricted, and so is a singlet saddle, pair's complex or molecule with a partly filled d shell, where ωB97X-D3(BJ) finds that lower. Those states were tested for stability only in that functional, from which the others start. The d⁰ molecules of Cr, Ru and Os were tested too, unless a doubt says otherwise, but are taken as open shells only where all four functionals prefer that by 8 kJ/mol or more, since exact exchange favours it. Other singlet molecules are restricted and untested. r²SCAN has no exact exchange, and usually puts barriers too low. Spin–orbit coupling is left out, but for the levels of free O, OH and halogen atoms, which are from separate first-order PBE0 runs in our DFT code.", "CCSD(T)": "On restricted Hartree–Fock orbitals with a frozen core, in def2-TZVPP, plus MP2's change on going to def2-QZVPP. It isn't extrapolated to a complete basis. Transition metals' outer s and p shells, and the d shells of Ga to Br and In to I, are correlated in these valence bases with no counterpoise correction, which overbinds their saddles and complexes (by up to 26 kJ/mol, or 39%, in a few tests in MP2).", "thermal_terms": "Ideal gases at 1 bar, of rigid rotors with unscaled harmonic vibrations, each in one conformer. The entropy of modes under about 100 cm⁻¹ is damped by Grimme's formula. All the methods share these terms.", "rates": "Transition-state theory from the free reactants over each saddle, with Eckart's tunnelling. That is in series with their meeting, as hard spheres 5 Å across, and with the products' parting, by detailed balance with such a meeting (or for a single product, with its falling apart at kT/h). They're forward rates, in the limit of high pressure, with any complex in a steady state. An error of 10 kJ/mol changes one eightfold at 300 °C. The shared entropies' error can be tenfold too, and isn't in the spread."}, "known_errors": ["Against measurements on small molecules, ωB97M-V missed three of our five marks. Its reaction enthalpies are off by 7 kJ/mol on average (8%) in 27 cases with no transition metal, which passed, and by 20 (24%) in 14 with one, which missed. Its 16 rates of abstraction are off threefold on average, which passed. Its 12 other rates are off twentyfold, and their changes between like cases by 106%, which missed. The worst are its only two of transition metals: Ti(NMe2)4 with NH3 is ten million times too slow, for no known reason, and Fe(CO)4 with H2, which changes spin, 20,000 times too fast. Its 20 activation energies are off by 7 kJ/mol (42%), which missed. In that order CCSD(T), which lacks that Ti case, is off by 6%, 16%, elevenfold, eightfold and 21%. Four more cases have no calculated rate. Nearly all the rates are of silanes and germanes, and none is of Mo, W, Ru, Rh or Ir, nor of an exchange between centres, a silylation, an addition to an oxo or a transfer of O.", "In 47 random cases with a rate, most of them small, a separate search from other random starts gave one over ten times higher in 1 (2%), by 300,000 times, and over ten times lower in 2.", "DFT refines only the potential's lowest saddle for a stage, unless that fails. "], "molecules": {"PtClI(CO)2": {"spin": "singlet", "reacting_bonds": ["Pt–Cl 2.29 Å, order 0.79"], "charges_e": ["Pt +0.28"], "dipole_D": 4.95, "symmetry_number": 1}, "HI": {"spin": "singlet", "reacting_bonds": ["H–I 1.61 Å, order 0.99"], "dipole_D": 0.51, "symmetry_number": 1}, "PtI2(CO)2": {"spin": "singlet", "reacting_bonds": ["Pt–I 2.59 Å, order 0.78"], "charges_e": ["Pt +0.19"], "dipole_D": 0.0, "symmetry_number": 4}, "HCl": {"spin": "singlet", "reacting_bonds": ["H–Cl 1.28 Å, order 0.99"], "dipole_D": 1.26, "symmetry_number": 1}}, "reaction_enthalpy_at_298_K_kJ_mol": {"ωB97M-V": -52.6, "PW6B95-D3(BJ)": -51.4, "PBE0-D3(BJ)": -49.4, "r²SCAN-D4": -35.7, "CCSD(T)": -53.3, "range": "17.6 kJ/mol, 36% of their mean size", "signs": "agree"}, "of_which_zero_point_kJ_mol": 1.8, "reaction_entropy_at_298_K_J_mol_K": -12.5, "ωB97M-V_reaction_free_energy_at_1_bar_kJ_mol": {"100 °C": -47.5, "200 °C": -45.6, "300 °C": -43.7, "400 °C": -41.6}, "paths": [{"whole_spin": "singlet", "tries": 216, "path": "The lowest found. A lower one may exist.", "stages": [{"saddle_between": "the reactants' complex and the products' complex, by descents in DFT", "imaginary_mode_cm-1": "696i", "enthalpy_over_the_free_reactants_at_298_K_kJ_mol": {"ωB97M-V": 45.6, "PW6B95-D3(BJ)": 41.4, "PBE0-D3(BJ)": 33.2, "r²SCAN-D4": 39.3, "CCSD(T)": 47.8, "range": "14.6 kJ/mol, 35% of their mean size", "signs": "agree"}, "of_which_zero_point_kJ_mol": -3.3, "entropy_at_298_K_J_mol_K": -147.0, "parting": ["Pt–Cl 2.52 Å, order 0.46", "H–I 1.95 Å, order 0.44"], "forming": ["Pt–I 2.93 Å, order 0.37", "H–Cl 1.51 Å, order 0.50"], "charge_on_the_first_reactants_atoms_e": 0.18, "structure_Å": "Pt 0.00 0.00 0.00; C -1.26 1.13 -0.93; O -1.99 1.80 -1.47; C 1.18 -1.30 0.82; O 1.87 -2.05 1.31; Cl -0.50 1.09 2.21; I -0.13 -1.59 -2.03; I 1.97 2.15 0.25; H 0.67 1.88 1.68"}]}], "rates": {"°C": [100, 200, 300, 400], "log10_rate_constant_cm3_per_molecule_and_s": {"ωB97M-V": [-20.4, -19.0, -18.1, -17.4], "PW6B95-D3(BJ)": [-19.8, -18.6, -17.7, -17.1], "PBE0-D3(BJ)": [-18.7, -17.7, -17.0, -16.4], "r²SCAN-D4": [-19.5, -18.3, -17.5, -16.9], "CCSD(T)": [-20.7, -19.3, -18.3, -17.6], "range": [2.0, 1.6, 1.3, 1.2]}, "ωB97M-V_log10_chance_per_collision": [-10.8, -9.4, -8.5, -7.9], "ωB97M-V_limited_at_300_°C_by": "a saddle", "ωB97M-V_tunnelling_factor_at_the_highest_saddle": [1.4, 1.2, 1.1, 1.1]}, "run_times": ["search over shapes, conformers and spins, with the learned potential OrbMol-v2, 4 runs (2 to 7 atoms): 7 to 26 s each on 4 vCPUs (AMD EPYC, Intel Xeon).", "ωB97X-D3(BJ) relaxations and vibrations, and single points in four functionals, in PySCF, 2 runs (7 atoms): 2,430 to 4,026 s each on 16 vCPUs (AMD EPYC, Intel Xeon).", "ωB97X-D3(BJ) relaxations and vibrations, and single points in four functionals, in PySCF, 2 runs (2 atoms): 8 to 11 s each on 4 vCPUs (AMD EPYC).", "search for a reaction's path, with the learned potential OrbMol-v2, 2 runs (9 atoms): 103 to 273 s each on 16 vCPUs (Intel Xeon).", "ωB97X-D3(BJ) saddle search and vibrations, and single points in four functionals, in PySCF (9 atoms): 1,743 s on 8 vCPUs (AMD EPYC).", "CCSD(T) in a triple-zeta basis, and MP2 in that and a quadruple-zeta one, in PySCF (9 atoms): 5,092 s on 32 vCPUs (AMD EPYC).", "CCSD(T) in a triple-zeta basis, and MP2 in that and a quadruple-zeta one, in PySCF, 2 runs (7 atoms): 1,222 to 2,878 s each on 16 vCPUs (AMD EPYC, Intel Xeon).", "CCSD(T) in a triple-zeta basis, and MP2 in that and a quadruple-zeta one, in PySCF, 2 runs (2 atoms): 4 to 5 s each on 4 vCPUs (AMD EPYC)."]}